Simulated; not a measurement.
{"formula": "Nb10Mo", "space_group": "C2/m", "property": "Bader charges", "method": {"name": "r²SCAN, with Bader's analysis of the density", "program": "our DFT code", "known_error": "In our tests on over 100 crystals, our DFT code's and VASP's mean charges of an element differed by 0.01 e in the median, and by about 0.3 e at most, in perchlorates, where our DFT code's match a calculation with all the electrons."}, "notes": ["Sites are numbered by element in the order of the structure's list, and are given only where an element's atoms differ by 0.05 e or more.", "A Bader charge is not an oxidation state: in a salt it's usually smaller, and in an alloy it also counts how the atoms share the space.", "Our own script averages the atoms' charges, and gives any maximum of the density on a bond between two like atoms of a non-metal or metalloid to those atoms.", "Electrons between the atoms, as in an electride, count as an atom's unless the density has a maximum there."], "values": {"mean_charges_e": {"Nb": 0.08, "Mo": -0.76}, "charges_of_unlike_sites_e": {"Nb1": 0.1, "Nb2": 0.09, "Nb3": 0.0, "Nb4": 0.16, "Nb5": 0.03}, "mean_basin_volumes_Å3": {"Nb": 17.6, "Mo": 19.6}}, "structure": {"cell": {"a": 13.439, "b": 4.707, "c": 7.079, "beta": 119.21}, "sites": [["Nb", "4i", 0.0896, 0, 0.4439], ["Nb", "4i", 0.1792, 0, 0.9113], ["Nb", "4i", 0.2741, 0, 0.3651], ["Nb", "4i", 0.3661, 0, 0.8213], ["Nb", "4i", 0.4525, 0, 0.273], ["Mo", "2a", 0, 0, 0]], "relaxed_in": "r²SCAN", "starting_structure": "a guess, made by putting other elements into another crystal's structure, and relaxing or resizing it with learned potentials"}, "ground_state": {"method": "r²SCAN", "program": "our DFT code", "energy_above_hull_meV_per_atom": 5, "magnetic_order": "none"}, "run_times": {"this_property": ["Our DFT code, r²SCAN single point with Bader charges (11 atoms, 525 k-points): 18 s on 16 vCPUs (AMD EPYC)."]}}